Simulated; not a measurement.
{"formula": "Gd4Zr3O12", "space_group": "P-1", "property": "band gap", "method": {"name": "HSE06, without phonons or spin–orbit coupling", "program": "dft", "known_error": "In our tests on crystals other than halides to which it gave 4 to 6 eV, HSE06 missed 14 measured band gaps by 0.4 eV on average, nearly always too narrow, and 28 edges of absorption by as much, either way."}, "notes": ["HSE06 with spin–orbit coupling isn't set up here for magnets.", "Coordinates of k are in the reciprocal axes of the conventional cell.", "The remaining notes are on the crystal's structure and ground state.", "r²SCAN can choose the wrong magnetic order, or give one to a crystal that really has none."], "caution": "The crystal's structure or ground state is in some doubt; see the notes after the results.", "structure": {"cell": {"a": 6.422, "b": 6.518, "c": 12.87, "alpha": 99.2, "beta": 99.13, "gamma": 99.34}, "sites": [["Gd", "2i", 0.1152, 0.1327, 0.4005], ["Gd", "2i", 0.1917, 0.3887, 0.6819], ["Gd", "2i", 0.206, 0.3897, 0.1811], ["Gd", "2i", 0.3567, 0.6973, 0.9489], ["Zr", "2i", 0.1075, 0.1424, 0.9049], ["Zr", "2i", 0.3524, 0.6711, 0.448], ["Zr", "2i", 0.4901, 0.9928, 0.7464], ["O", "2i", 0.0612, 0.8344, 0.9618], ["O", "2i", 0.0684, 0.4113, 0.8431], ["O", "2i", 0.0926, 0.8176, 0.462], ["O", "2i", 0.0965, 0.4367, 0.3434], ["O", "2i", 0.1804, 0.0554, 0.7185], ["O", "2i", 0.187, 0.0316, 0.2046], ["O", "2i", 0.313, 0.3994, 0.0261], ["O", "2i", 0.3297, 0.4224, 0.5325], ["O", "2i", 0.4194, 0.0733, 0.9043], ["O", "2i", 0.4289, 0.7017, 0.2962], ["O", "2i", 0.4284, 0.685, 0.7788], ["O", "2i", 0.479, 0.1168, 0.41]], "relaxed_in": "r²SCAN", "starting_structure": "a guess, made by putting other elements into another crystal's structure, and relaxing or resizing it with learned potentials"}, "values": {"band_gap_eV": 5.64, "gap_type": "indirect", "valence_top_at": "zone-boundary point k = (0, 0.5, −0.5)", "conduction_bottom_at": "Γ", "least_direct_gap_eV": 5.68, "least_direct_gap_at": "zone-boundary point k = (0.5, 0, −0.5)", "band_gap_with_spin_orbit_eV": null}, "ground_state": {"method": "r²SCAN", "program": "dft", "energy_above_hull_meV_per_atom": 11, "band_gap_eV": 4.38, "magnetic_order": "antiferromagnetic", "kind_of_order_is_decided_in_this_method": false}, "notes_on_the_results": {"notes": ["The remaining notes are on the crystal's structure and ground state.", "The crystal lies 11 meV per atom above another structure of this formula, one built by analogy with a form of Y₄Zr₃O₁₂, in space group P-1 too but with its atoms arranged differently.", "The magnetic order is undecided, since the lowest states are too close to rank with confidence."]}, "run_times": {"this_property": ["HSE06 single point with band energies (38 atoms, 12 k-points, bands at 8 k-points, spin-polarised): 92 s on 32 vCPUs (AMD EPYC)."]}}